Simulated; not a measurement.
{"formula": "CaTe2", "space_group": "Pa-3", "property": "band gap", "method": {"name": "HSE06, without phonons or spin–orbit coupling, but for the values that name the coupling", "program": "dft", "known_error": "In our tests on 150 semiconductors to which it gave 1 to 4 eV, HSE06 missed the measured gap by 0.3 eV on average, and was up to about 1 eV too narrow in ionic ones."}, "notes": ["HSE06's band edges were sought on its k-mesh, at points where the ground state's bands lie at or near their edges, and where its own levels pointed to a narrower gap. So a place that symmetry doesn't fix is usually taken from those bands, and is only rough.", "The change that spin–orbit coupling makes to the gap is from HSE06 made self-consistent with it.", "In our tests on 16 gaps under 4 eV, HSE06 with the coupling was 0.2 eV narrower than measured on average, and it can be 1 eV narrower in an ionic crystal.", "Coordinates of k are in the reciprocal axes of the conventional cell."], "structure": {"cell": {"a": 7.522}, "sites": [["Ca", "4a", 0, 0, 0], ["Te", "8c", 0.3937, 0.3937, 0.3937]], "relaxed_in": "r²SCAN+rVV10", "starting_structure": "a guess, made by putting other elements into another crystal's structure, and relaxing or resizing it with learned potentials"}, "values": {"band_gap_eV": 2.59, "gap_type": "indirect", "valence_top_at": "near k = (0.36, 0.03, 0.33)", "conduction_bottom_at": "near k = (0.27, 0.27, 0.27)", "least_direct_gap_eV": 2.64, "least_direct_gap_at": "near k = (0.36, 0.14, 0.33)", "band_gap_with_spin_orbit_eV": 2.47, "gap_type_with_spin_orbit": "direct, or nearly so", "least_direct_gap_with_spin_orbit_eV": 2.47}, "ground_state": {"method": "r²SCAN+rVV10", "program": "dft", "energy_above_hull_meV_per_atom": 86, "band_gap_eV": 2.03, "band_gap_with_spin_orbit_eV": 1.91, "magnetic_order": "none"}, "notes_on_the_results": {"notes": ["At their nearest, the two edges' k-points lie 0.22 Å⁻¹ apart.", "The remaining notes are on the crystal's structure and ground state.", "Another structure of this formula, one built by analogy with a form of BaTe₂, in space group I4/mcm, lies 40 meV per atom below the crystal."]}, "run_times": {"this_property": ["HSE06 single point with band energies, 2 runs (12 atoms, 3×3×3 k-mesh): 27 s (bands at 4 k-points) and 41 s (bands at 6 k-points) on 16 vCPUs (Intel Xeon).", "HSE06+SOC single point with band energies (12 atoms, 3×3×3 k-mesh, bands at 4 k-points): 63 s on 32 vCPUs (AMD EPYC).", "Together these used 52 vCPU-minutes."]}}